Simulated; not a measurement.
{"formula": "CsGdCr2O8", "space_group": "P-3m1", "property": "Bader charges", "method": {"name": "r²SCAN, with Bader's analysis of the density", "program": "our DFT code", "known_error": "In our tests on over 100 crystals, our DFT code's and VASP's mean charges of an element differed by 0.01 e in the median, and by about 0.3 e at most, in perchlorates, where our DFT code's match a calculation with all the electrons."}, "notes": ["Sites are numbered by element in the order of the structure's list, and are given only where an element's atoms differ by 0.05 e or more.", "A Bader charge is not an oxidation state: in a salt it's usually smaller, and in an alloy it also counts how the atoms share the space.", "Our own script averages the atoms' charges, and gives any maximum of the density on a bond between two like atoms of a non-metal or metalloid to those atoms.", "The remaining notes are on the crystal's structure and ground state.", "The gap in r²SCAN is typically 20 to 30% too narrow, by our tests.", "r²SCAN can choose the wrong magnetic order, or give one to a crystal that really has none."], "caution": "The crystal's structure or ground state is in some doubt; see the notes after the results.", "structure": {"cell": {"a": 5.794, "c": 8.283}, "sites": [["Cs", "1a", 0, 0, 0], ["Gd", "1b", 0, 0, 0.5], ["Cr", "2d", "1/3", "2/3", 0.264], ["O", "2d", "1/3", "2/3", 0.0713], ["O", "6i", 0.1777, 0.8223, 0.3293]], "relaxed_in": "r²SCAN", "starting_structure": "a guess, made by putting other elements into another crystal's structure, and relaxing or resizing it with learned potentials"}, "values": {"mean_charges_e": {"Cs": 0.93, "Gd": 2.28, "Cr": 2.21, "O": -0.95}, "charges_of_unlike_sites_e": {"O1": -0.8, "O2": -1.0}, "mean_basin_volumes_Å3": {"Cs": 36.1, "Gd": 15.1, "Cr": 7.4, "O": 18.9}}, "ground_state": {"method": "r²SCAN", "program": "our DFT code", "energy_above_hull_meV_per_atom": 0, "magnetic_order": "antiferromagnetic", "kind_of_order_is_decided_in_this_method": false}, "notes_on_the_results": {"notes": ["The basins leave out 10% of the cell, where the density is under 0.001 electrons per bohr³.", "The remaining notes are on the crystal's structure and ground state.", "The magnetic order is undecided, since the lowest states are too close to rank with confidence."]}, "run_times": {"this_property": ["Our DFT code, r²SCAN single point with Bader charges (24 atoms, 120 k-points, spin-polarised): 2.6 min on 16 vCPUs (Intel Xeon)."]}}